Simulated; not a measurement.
{"material": "amorphous Si₄₂Y₃₁La₂₇ oxide", "family": "silicate, aluminate and oxynitride glasses", "design": {"Al": 0, "Mg": 0, "Sr": 0, "La": 27, "Y": 31, "Sc": 0, "Ta": 0, "Ti": 0, "nitrogen": 0}, "nominal_atomic_percent": {"Si": 15.5, "Y": 11.44, "La": 9.96, "O": 63.1}, "method": "One small cell of this glass, which a learned potential quenched from the melt. r²SCAN in the DFT code relaxed the atoms without spin, in a cell whose volume the potential had set, and HSE06 was run on the result. A gap lies between a cell's highest filled and lowest empty levels at Γ, so tail and defect states count. The formation energy is from the elements' crystals and O₂ and N₂ molecules, with no correction. The quench is many orders of magnitude faster than any real melt's, and the glass has no hydrogen or pores, so a deposited film may be denser or lighter. This composition may crystallise or unmix when it is really melted.", "check_against_measurements": "None of these values has been checked against measurements.", "atoms_in_the_cell": {"La": 8, "O": 51, "Si": 12, "Y": 10}, "shows_crystalline_order": false, "formation_energy_ev_per_atom": -3.433, "r2scan_gap_ev": 4.428, "hse06_gap_ev": 5.561, "relaxation": {"converged": true, "steps": 7, "energy_change_ev": -0.136, "largest_force_left_ev_per_angstrom": 0.044}, "structure_from_the_learned_potential": {"cubic_cell_side_angstrom": 10.503, "positions_angstrom": {"La": [[2.419, 7.86, 2.902], [0.345, 7.676, 7.752], [1.744, 4.603, 6.282], [3.466, 2.22, 9.018], [5.806, 2.892, 6.181], [9.67, 4.7, 2.563], [7.963, 0.597, 2.883], [6.246, 7.331, 1.756]], "O": [[9.179, 9.248, 7.204], [6.97, 7.942, 6.29], [6.303, 2.485, 2.709], [0.948, 3.836, 1.09], [0.074, 3.936, 4.641], [2.627, 5.408, 0.313], [5.957, 9.689, 2.863], [4.45, 8.229, 6.806], [7.806, 10.075, 5.179], [4.935, 7.033, 3.966], [9.631, 1.45, 9.037], [9.733, 0.266, 0.92], [7.424, 5.033, 2.858], [0.471, 9.446, 3.62], [4.918, 6.116, 9.375], [8.393, 3.193, 7.618], [1.973, 7.241, 6.171], [0.362, 1.524, 5.762], [2.501, 7.356, 9.133], [5.599, 2.931, 8.476], [7.085, 0.407, 8.561], [9.379, 7.836, 5.127], [5.075, 4.83, 1.751], [2.851, 5.373, 3.916], [0.087, 9.431, 9.37], [8.416, 6.539, 0.687], [3.044, 10.01, 1.86], [4.955, 0.857, 5.435], [7.126, 8.878, 10.468], [0.095, 6.831, 3.085], [3.161, 9.243, 4.841], [3.137, 2.718, 6.638], [1.723, 3.964, 8.855], [1.528, 0.857, 10.291], [6.757, 0.921, 0.57], [4.268, 5.408, 6.171], [3.775, 2.43, 0.735], [9.969, 5.403, 6.98], [7.171, 5.071, 6.379], [8.58, 3.971, 0.247], [3.942, 7.579, 0.836], [5.24, 4.292, 4.184], [2.196, 9.72, 7.233], [2.623, 1.914, 3.36], [1.107, 8.454, 1.084], [8.635, 8.61, 2.686], [10.476, 5.692, 9.923], [10.045, 1.935, 3.109], [8.069, 5.64, 8.692], [4.761, 10.284, 9.972], [8.437, 2.182, 5.074]], "Si": [[8.306, 8.736, 5.963], [10.476, 0.459, 9.95], [9.915, 8.206, 3.632], [6.114, 4.101, 2.76], [2.938, 8.562, 6.351], [3.571, 6.568, 10.093], [8.496, 4.787, 7.265], [1.259, 4.657, 10.218], [8.818, 5.419, 10.123], [6.43, 10.247, 9.913], [10.01, 2.41, 4.678], [4.34, 5.637, 4.564]], "Y": [[4.758, 0.833, 1.832], [8.938, 0.965, 6.997], [7.48, 2.465, 9.558], [3.032, 3.837, 2.152], [5.752, 6.501, 7.414], [2.646, 9.305, 10.242], [2.693, 0.982, 5.407], [1.179, 0.633, 2.197], [9.495, 8.488, 0.633], [5.52, 9.287, 5.013]]}}, "structure_relaxed_by_dft": {"cubic_cell_side_angstrom": 10.503, "positions_angstrom": {"La": [[2.46, 7.888, 2.87], [0.334, 7.684, 7.738], [1.767, 4.622, 6.313], [3.463, 2.241, 9.005], [5.819, 2.913, 6.157], [9.681, 4.708, 2.629], [7.964, 0.595, 2.854], [6.243, 7.378, 1.727]], "O": [[9.159, 9.25, 7.208], [6.974, 7.955, 6.264], [6.302, 2.492, 2.67], [0.977, 3.799, 1.117], [0.118, 3.901, 4.681], [2.599, 5.452, 0.377], [5.94, 9.663, 2.857], [4.447, 8.236, 6.847], [7.818, 10.093, 5.155], [4.939, 7.044, 3.951], [9.614, 1.43, 9.058], [9.735, 0.198, 0.939], [7.473, 4.982, 2.953], [0.501, 9.452, 3.558], [4.836, 6.0, 9.322], [8.369, 3.18, 7.634], [1.964, 7.243, 6.188], [0.338, 1.467, 5.751], [2.49, 7.335, 9.103], [5.567, 2.925, 8.454], [7.05, 0.44, 8.519], [9.406, 7.866, 5.121], [5.156, 4.869, 1.723], [2.864, 5.396, 3.898], [0.066, 9.396, 9.382], [8.38, 6.528, 0.724], [3.025, 10.023, 1.843], [4.934, 0.871, 5.453], [7.027, 8.839, 10.372], [0.105, 6.863, 3.046], [3.157, 9.256, 4.889], [3.119, 2.75, 6.611], [1.714, 4.012, 8.876], [1.491, 0.834, 10.297], [6.792, 0.889, 0.55], [4.286, 5.436, 6.153], [3.812, 2.462, 0.716], [9.958, 5.398, 7.024], [7.182, 5.092, 6.412], [8.583, 3.946, 0.31], [3.99, 7.604, 0.76], [5.211, 4.273, 4.154], [2.19, 9.67, 7.308], [2.663, 1.933, 3.342], [1.191, 8.358, 1.019], [8.649, 8.628, 2.678], [10.459, 5.697, 10.008], [10.032, 1.951, 3.124], [8.061, 5.598, 8.748], [4.741, 10.361, 9.952], [8.421, 2.217, 5.097]], "Si": [[8.304, 8.754, 5.939], [10.442, 0.427, 9.959], [9.929, 8.226, 3.623], [6.14, 4.107, 2.758], [2.937, 8.556, 6.386], [3.553, 6.555, 10.069], [8.486, 4.777, 7.303], [1.259, 4.666, 10.266], [8.807, 5.393, 10.178], [6.41, 10.256, 9.868], [10.0, 2.392, 4.704], [4.351, 5.648, 4.543]], "Y": [[4.751, 0.818, 1.774], [8.91, 0.966, 7.016], [7.414, 2.498, 9.571], [3.085, 3.85, 2.154], [5.747, 6.52, 7.433], [2.642, 9.308, 10.165], [2.699, 0.996, 5.384], [1.196, 0.694, 2.159], [9.612, 8.397, 0.666], [5.506, 9.297, 5.035]]}}, "run_times": ["a learned potential's quench at 7 K/ps in LAMMPS, 4 melts to a run, 4 runs (401 atoms): 2,683 to 4,030 s each on 4 vCPUs (AMD EPYC, Intel Xeon).", "a learned potential's quench of 6 small cells in LAMMPS (81 atoms): 224 s on 4 vCPUs (AMD EPYC).", "r²SCAN relaxation, 6 runs (79 to 81 atoms): 21 to 36 s each on 16 vCPUs (AMD EPYC).", "r²SCAN single point, 6 runs (79 to 81 atoms): 5 to 12 s each on 16 vCPUs (AMD EPYC, Intel Xeon).", "HSE06 single point, 6 runs (79 to 81 atoms): 11 to 24 s each on 16 vCPUs (AMD EPYC, Intel Xeon)."]}